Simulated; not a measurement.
{"formula": "YTeAt", "space_group": "Pmmn", "property": "band gap", "method": {"name": "HSE06, without phonons or spin–orbit coupling, but for the values that name the coupling", "program": "dft", "known_error": "We have no test against measurement on compounds of Po or At, and in our tests on 56 of Tl, Pb or Bi, HSE06 without spin–orbit coupling missed the measured gap by 0.5 eV on average, and was usually too wide."}, "notes": ["The change that spin–orbit coupling makes to the gap is from HSE06 made self-consistent with it.", "In our tests on 16 gaps under 4 eV, HSE06 with the coupling was 0.2 eV narrower than measured on average, and it can be 1 eV narrower in an ionic crystal.", "Coordinates of k are in the reciprocal axes of the conventional cell.", "The remaining notes are on the crystal's structure and ground state.", "Nearly all the compounds of At from which the hull is built are copies of like elements' compounds, so a missing competing phase is likelier than usual.", "Spin–orbit coupling, left out unless a result names it, is strong in At. In our r²SCAN tests it raised four astatides' formation energies by 0.2 eV per At atom, lowered KAtF₄'s by as much, and narrowed the astatides' gaps by up to 0.9 eV."], "structure": {"origin_choice": 2, "cell": {"a": 4.364, "b": 6.107, "c": 8.859}, "sites": [["Y", "2a", 0.25, 0.25, 0.1295], ["Te", "2b", 0.25, 0.75, 0.115], ["At", "2b", 0.25, 0.75, 0.6179]], "relaxed_in": "r²SCAN+rVV10", "starting_structure": "a guess, made by putting other elements into another crystal's structure, with its cell estimated from like compounds, by learned potentials and a fit to DFT's volumes"}, "values": {"band_gap_eV": 1.97, "gap_type": "indirect", "valence_top_at": "Γ", "conduction_bottom_at": "zone-boundary point k = (0.5, 0, 0)", "least_direct_gap_eV": 2.04, "least_direct_gap_at": "Γ", "band_gap_with_spin_orbit_eV": 1.39, "least_direct_gap_with_spin_orbit_eV": 1.46}, "ground_state": {"method": "r²SCAN+rVV10", "program": "dft", "energy_above_hull_meV_per_atom": 1, "band_gap_eV": 1.6, "band_gap_with_spin_orbit_eV": 1.07, "magnetic_order": "none"}, "run_times": {"this_property": ["HSE06 single point with band energies (6 atoms, 54 k-points, bands at 6 k-points): 11 s on 16 vCPUs (AMD EPYC).", "HSE06 single point (6 atoms, 16 k-points): 15 s on 16 vCPUs (Intel Xeon).", "HSE06+SOC single point (6 atoms, 16 k-points): 2.2 min on 16 vCPUs (Intel Xeon).", "Together these used 42 vCPU-minutes."]}}